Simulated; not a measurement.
{"material": "C2/c Nb₂O₅(001) on Cmc2₁ Ag₂GeS₃(100)", "family": "junctions of semiconductors and insulators", "design": {"substrate": "Ag2GeS3", "film": "Nb2O5", "fit": 1}, "method": "One abrupt interface between two stoichiometric slabs in vacuum, at 0 K, with the film strained to the substrate. Indices are on the axes of each space group's standard setting. Each crystal was relaxed beforehand in r²SCAN+rVV10 in VASP. The learned potential PET-MAD ranked its faces and endings, and with D3 chose the arrangement, and but for magnetic metals and some other magnets set the film's thinning and inner displacements and each slab's far face, which DFT holds as they are. r²SCAN+rVV10 in our DFT code (PAW, 480 eV, dipole correction) relaxed up to 6 Å on each side of the interface, and the same atoms of each slab alone, for up to three pairs of endings. The values are those of the pair with the highest work of separation less the cost of its two cuts, which is the potential's less what the bare slabs gain in DFT. Band edges are those of the unstrained bulk crystals in HSE06, plus any spin–orbit shift from r²SCAN in VASP, lined up by the atoms' potentials in each slab's middle, and followed to the interface along any field there.", "check_against_measurements": {"summary": "The valence offsets were compared with published measurements on 103 pairs, whatever face was measured, and the conduction offsets on 40, many of them derived from measured gaps. They were 0.91 and 0.93 eV off (root mean square). Half of the valence offsets were within 0.38 eV, but 19 missed by over 1 eV, and the worst by 3.9 eV. Sorted afterwards, those with a face that is said to be made neutral by a partly filled plane, or with a warning of a field, did no better than predicting no change, and those with a gap of over 6 eV were about 1.2 eV off. The work and the dipole are unchecked. About a fifth of the library was added after this comparison: most of its magnets, ordered alloys and semimetals, every crystal of over 24 atoms, and those with Pr, Nd or a noble gas.", "properties": {"valence offset": {"bar": "missed, with a mean error in a change of 0.92 eV, against a bar of 0.35 and 1.76 for predicting no change", "least_change_taken_as_resolved": "0.95 eV"}, "conduction offset": {"bar": "missed, with a mean error in a change of 0.70 eV, against a bar of 0.35 and 1.42 for predicting no change", "least_change_taken_as_resolved": "0.95 eV"}}}, "known_limit": "Our DFT code often warns that a k-mesh, which is shifted off Γ, lacks the crystal's symmetry. For 107 bulk crystals with that warning, the HSE06 gaps were within 0.1 eV of VASP's. Its effect on the slabs is untested.", "warnings": ["Nothing tests how far the two crystals would react in time, or whether this interface could be grown. Other faces, endings or oxygen contents can give very different values."], "substrate": {"formula": "Ag2GeS3", "space_group": "Cmc2_1", "lattice_lengths_A": [11.71, 6.995, 6.43], "face": "(100)", "cells_in_the_ending": 1, "outer_planes_before_relaxing": "Ag₂S₂, Ge₂S₂ at 1.8 Å", "on_the_relaxed_bare_face": "each element's outermost atom lies at a depth of 0.0 Å for S, 0.7 Å for Ag and 1.9 Å for Ge", "hse06_gap_eV": 1.62, "r2scan_rvv10_gap_without_spin_orbit_coupling_eV": 0.92, "spin_orbit_coupling_included": true, "bare_ionisation_energy_eV": 6.19, "bare_electron_affinity_eV": 4.57}, "film": {"formula": "Nb2O5", "space_group": "C2/c", "lattice_lengths_A": [12.77, 4.868, 5.545], "face": "(001)", "cells_in_the_ending": 1, "outer_planes_before_relaxing": "O, O at 0.9 Å, Nb₂O at 1.5 Å, O at 2.2 Å", "on_the_relaxed_bare_face": "each element's outermost atom lies at a depth of 0.0 Å for O and 1.4 Å for Nb", "note": "The lattice lengths are the unstrained crystal's, and the bare levels the strained film's.", "hse06_gap_eV": 4.11, "r2scan_rvv10_gap_without_spin_orbit_coupling_eV": 3.09, "spin_orbit_coupling_included": true, "bare_ionisation_energy_eV": 8.86, "bare_electron_affinity_eV": 4.75}, "fit": "3 cells of Nb₂O₅(001) on 2 of Ag₂GeS₃(100), with [1-30] along [01-1], in 90.0 Å² and 243 atoms; the film is strained by +0.7% and −4.2% in the plane and +2.0% along its normal", "values": {"valence_offset_eV": -2.67, "conduction_offset_eV": -0.19, "work_of_separation_J_per_m2": 0.23, "shortest_distance_across_A": 2.57, "interface_dipole_eV": -0.01, "alignment": "staggered (type II), with the lower conduction edge in Nb₂O₅ and the higher valence edge in Ag₂GeS₃"}, "standard_errors": {}, "definitions": {"valence_offset_eV": "The film's valence edge less the substrate's.", "conduction_offset_eV": "The film's conduction edge less the substrate's.", "work_of_separation_J_per_m2": "The energy to part the interface into two relaxed slabs, with the film still strained.", "shortest_distance_across_A": "The shortest distance between an atom of the substrate and one of the film.", "interface_dipole_eV": "How far joining raises the film's levels against the substrate's, from where a common vacuum level puts them."}, "search": ["the learned potential PET-MAD, with D3's dispersion, relaxed 32 placings, and has a work of separation of 0.26 J/m² for this one", "Ag₂GeS₃ ends, before relaxing and in one cell of its face, in Ag₂S₂, Ge₂S₂ at 1.8 Å", "Nb₂O₅ ends, before relaxing and in one cell of its face, in O, O at 0.9 Å, Nb₂O at 1.5 Å, O at 2.2 Å"], "other_endings": [], "bonding": "shortest distance across 2.57 Å (O–Ag, the film's atom first); contacts within 1.17 times their covalent radii and 0.7 Å of both atoms' shortest: none", "structure": {"cell_A": [[6.43, 6.995, 0.0], [-6.43, 6.995, 0.0], [0.0, 0.0, 56.0]], "symbols": "S S Ag Ag Ge Ge S S Ag Ag S S S S Ag Ag Ge Ge S S Ag Ag S S S S Ag Ag Ge Ge S S Ag Ag S S S S Ag Ag Ge Ge S S Ag Ag S S S S Ag Ag Ge Ge S S Ag Ag S S S S Ag Ag Ge Ge S S Ag Ag S S S S Ag Ag Ge Ge S S Ag Ag S S S S Ag Ag Ge Ge S S Ag Ag S S O O Nb O Nb O O O O Nb O Nb O O O O Nb O Nb O O O O Nb O Nb O O O O Nb O Nb O O O O Nb O Nb O O O O Nb O Nb O O O O Nb O Nb O O O O Nb O Nb O O O O Nb O Nb O O O O Nb O Nb O O O O Nb O Nb O O O O Nb O Nb O O O O Nb O Nb O O O O Nb O Nb O O O O Nb O Nb O O O O Nb O Nb O O O O Nb O Nb O O O O Nb O Nb O O O O Nb O Nb O O O O Nb O Nb O O", "substrate_atoms": 96, "positions_from_the_learned_potential_A": [[0.73, 2.04, 6.59], [3.94, 4.96, 6.59], [-3.41, 9.76, 7.24], [-0.21, 11.22, 7.24], [3.42, 5.89, 8.47], [0.21, 1.11, 8.47], [1.1, 6.01, 8.54], [-2.12, 7.98, 8.54], [0.01, 11.47, 10.32], [-3.21, 9.52, 10.32], [3.96, 4.89, 10.34], [0.74, 2.11, 10.34], [0.72, 5.64, 12.51], [-2.5, 8.35, 12.51], [3.21, 5.96, 12.55], [-0.01, 8.03, 12.55], [-3.03, 9.37, 14.35], [0.18, 4.62, 14.35], [1.06, 2.51, 14.35], [-2.15, 11.48, 14.35], [-0.01, 8.03, 16.15], [3.21, 5.96, 16.15], [-2.5, 8.35, 16.2], [0.72, 5.64, 16.2], [0.72, 2.14, 18.36], [3.93, 4.86, 18.36], [-3.22, 9.46, 18.41], [-0.01, 11.53, 18.41], [3.4, 5.87, 20.21], [0.18, 1.12, 20.21], [1.06, 6.01, 20.21], [-2.15, 7.98, 20.21], [-0.01, 11.53, 22.01], [-3.22, 9.46, 22.01], [3.93, 4.86, 22.05], [0.72, 2.14, 22.05], [0.64, 5.59, 24.28], [-2.36, 8.28, 24.13], [3.05, 6.15, 24.15], [0.17, 8.05, 24.34], [-2.89, 9.45, 25.88], [0.2, 4.5, 26.13], [1.21, 2.49, 25.77], [-2.01, 11.52, 25.74], [-0.45, 7.38, 27.62], [3.23, 5.84, 27.6], [-2.41, 8.73, 27.86], [0.82, 5.4, 28.02], [0.73, 9.04, 6.59], [-2.49, 4.96, 6.59], [3.02, 9.76, 7.24], [-0.21, 4.23, 7.24], [-3.01, 5.89, 8.47], [0.21, 8.1, 8.47], [-5.33, 6.01, 8.54], [4.32, 7.98, 8.54], [0.01, 4.48, 10.32], [3.22, 9.52, 10.32], [-2.47, 4.89, 10.34], [0.74, 9.1, 10.34], [0.72, 12.63, 12.51], [3.93, 8.35, 12.51], [-3.22, 5.96, 12.55], [-0.01, 1.04, 12.55], [3.4, 9.37, 14.35], [0.18, 11.61, 14.35], [1.06, 9.5, 14.35], [-2.15, 4.49, 14.35], [-0.01, 1.04, 16.15], [-3.22, 5.96, 16.15], [3.93, 8.35, 16.2], [0.72, 12.63, 16.2], [0.72, 9.13, 18.36], [-2.5, 4.86, 18.36], [3.21, 9.46, 18.41], [-0.01, 4.53, 18.41], [-3.03, 5.87, 20.21], [0.18, 8.12, 20.21], [-5.37, 6.01, 20.21], [4.28, 7.98, 20.21], [-0.01, 4.53, 22.01], [3.21, 9.46, 22.01], [-2.5, 4.86, 22.05], [0.72, 9.13, 22.05], [0.99, 12.41, 24.23], [4.05, 8.42, 24.15], [-2.97, 5.89, 24.48], [0.01, 0.67, 24.09], [3.53, 9.22, 26.12], [0.31, 11.44, 26.08], [1.19, 9.32, 26.27], [-2.1, 4.37, 26.31], [0.27, 0.67, 27.15], [-3.49, 6.49, 27.55], [4.32, 8.05, 27.74], [0.74, 12.37, 27.99], [-1.49, 9.37, 49.41], [-0.26, 7.04, 48.52], [-1.68, 8.41, 48.03], [2.85, 5.56, 48.28], [1.07, 6.01, 47.7], [0.15, 4.52, 47.11], [-2.37, 9.79, 46.69], [1.32, 6.9, 46.18], [-1.31, 7.48, 45.74], [-2.42, 10.71, 45.11], [2.25, 4.43, 45.16], [0.43, 8.38, 45.07], [-0.58, 5.19, 44.41], [3.32, 6.91, 43.88], [0.47, 7.45, 43.54], [-2.07, 11.5, 43.02], [3.32, 5.97, 42.33], [1.54, 5.27, 42.34], [-0.24, 5.96, 42.37], [-1.31, 9.16, 41.69], [2.59, 7.46, 41.15], [-0.29, 6.88, 40.82], [3.62, 5.18, 40.28], [2.55, 3.72, 39.6], [0.77, 4.4, 39.63], [-1.01, 8.37, 39.63], [-2.05, 9.84, 38.95], [1.84, 6.89, 38.43], [-0.98, 7.45, 38.07], [2.91, 4.5, 37.56], [1.87, 5.97, 36.87], [0.09, 5.27, 36.88], [-1.69, 5.96, 36.91], [3.67, 6.83, 36.23], [1.1, 7.46, 35.73], [-1.74, 6.9, 35.35], [2.17, 5.2, 34.8], [1.17, 8.37, 34.19], [-0.65, 9.07, 34.08], [4.01, 6.03, 34.13], [2.91, 7.48, 33.49], [0.31, 6.88, 33.01], [3.98, 5.13, 32.52], [1.46, 4.52, 32.07], [0.55, 6.01, 31.48], [-1.27, 5.53, 31.0], [3.32, 3.74, 31.21], [1.9, 7.05, 30.69], [3.27, 4.72, 29.8], [4.94, 7.04, 49.41], [-0.26, 11.71, 48.52], [4.75, 6.08, 48.03], [2.85, 10.22, 48.28], [1.07, 10.68, 47.7], [0.15, 9.18, 47.11], [4.06, 7.46, 46.69], [1.32, 11.56, 46.18], [-1.31, 12.15, 45.74], [4.01, 8.38, 45.11], [2.25, 9.09, 45.16], [0.43, 13.05, 45.07], [-0.58, 9.85, 44.41], [-3.11, 4.58, 43.88], [0.47, 12.12, 43.54], [4.36, 9.17, 43.02], [-3.11, 3.64, 42.33], [1.54, 9.93, 42.34], [-0.24, 10.62, 42.37], [5.12, 6.83, 41.69], [-3.84, 5.13, 41.15], [-0.29, 11.55, 40.82], [3.62, 9.85, 40.28], [2.55, 8.38, 39.6], [0.77, 9.07, 39.63], [5.42, 6.04, 39.63], [4.38, 7.51, 38.95], [1.84, 11.55, 38.43], [-0.98, 12.12, 38.07], [2.91, 9.17, 37.56], [1.87, 10.64, 36.87], [0.09, 9.93, 36.88], [-1.69, 10.62, 36.91], [-2.76, 4.49, 36.23], [1.11, 12.15, 35.74], [-1.74, 11.55, 35.34], [2.17, 9.85, 34.82], [-5.29, 6.07, 34.21], [5.76, 6.77, 34.1], [-2.41, 3.72, 34.16], [-3.54, 5.16, 33.51], [0.26, 11.54, 33.1], [-2.47, 2.81, 32.56], [1.44, 9.16, 32.16], [0.52, 10.65, 31.59], [-1.25, 10.15, 31.0], [3.28, 8.44, 31.23], [1.87, 11.68, 30.84], [3.0, 9.49, 29.92], [-1.49, 4.71, 49.41], [-0.26, 2.38, 48.52], [-1.68, 3.75, 48.03], [-3.58, 7.89, 48.28], [1.07, 1.35, 47.7], [-6.28, 6.85, 47.11], [-2.37, 5.13, 46.69], [1.32, 2.23, 46.18], [-1.31, 2.82, 45.74], [-2.42, 6.05, 45.11], [-4.18, 6.76, 45.16], [0.43, 3.72, 45.07], [5.85, 7.52, 44.41], [-3.11, 9.24, 43.88], [0.47, 2.79, 43.54], [-2.07, 6.83, 43.02], [-3.11, 8.3, 42.33], [-4.89, 7.6, 42.34], [-0.24, 1.29, 42.37], [-1.31, 4.49, 41.69], [-3.84, 9.79, 41.15], [-0.29, 2.22, 40.82], [-2.81, 7.51, 40.28], [-3.88, 6.05, 39.6], [-5.66, 6.74, 39.63], [-1.01, 3.71, 39.63], [-2.05, 5.18, 38.95], [1.84, 2.23, 38.43], [-0.98, 2.79, 38.07], [-3.52, 6.83, 37.56], [-4.56, 8.3, 36.87], [0.09, 0.61, 36.88], [4.74, 8.29, 36.91], [-2.76, 9.16, 36.23], [1.11, 2.82, 35.71], [-1.73, 2.24, 35.35], [-4.26, 7.54, 34.82], [1.17, 3.72, 34.18], [-0.66, 4.43, 34.08], [-2.41, 8.39, 34.16], [-3.52, 9.82, 33.48], [0.28, 2.26, 33.01], [-2.46, 7.46, 32.58], [-5.03, 6.86, 32.17], [0.55, 1.36, 31.51], [5.2, 7.97, 30.91], [-3.14, 6.02, 31.35], [1.91, 2.39, 30.69], [-3.42, 6.96, 29.93]], "relaxed_positions_A": [[0.73, 2.04, 6.59], [3.94, 4.96, 6.59], [-3.41, 9.76, 7.24], [-0.21, 11.22, 7.24], [3.42, 5.89, 8.47], [0.21, 1.11, 8.47], [1.1, 6.01, 8.54], [-2.12, 7.98, 8.54], [0.01, 11.47, 10.32], [-3.21, 9.52, 10.32], [3.96, 4.89, 10.34], [0.74, 2.11, 10.34], [0.72, 5.64, 12.51], [-2.5, 8.35, 12.51], [3.21, 5.96, 12.55], [-0.01, 8.03, 12.55], [-3.03, 9.37, 14.35], [0.18, 4.62, 14.35], [1.06, 2.51, 14.35], [-2.15, 11.48, 14.35], [-0.01, 8.03, 16.15], [3.21, 5.96, 16.15], [-2.5, 8.35, 16.2], [0.72, 5.64, 16.2], [0.72, 2.14, 18.36], [3.93, 4.86, 18.36], [-3.22, 9.46, 18.41], [-0.01, 11.53, 18.41], [3.4, 5.87, 20.21], [0.18, 1.12, 20.21], [1.06, 6.01, 20.21], [-2.15, 7.98, 20.21], [-0.01, 11.53, 22.01], [-3.22, 9.46, 22.01], [3.93, 4.86, 22.05], [0.72, 2.14, 22.05], [0.6, 5.63, 24.28], [-2.39, 8.27, 24.14], [3.02, 6.18, 24.1], [0.15, 8.11, 24.36], [-2.91, 9.46, 25.88], [0.2, 4.52, 26.13], [1.2, 2.52, 25.72], [-2.01, 11.52, 25.7], [-0.52, 7.37, 27.55], [3.2, 5.86, 27.47], [-2.46, 8.73, 27.87], [0.83, 5.44, 28.01], [0.73, 9.04, 6.59], [-2.49, 4.96, 6.59], [3.02, 9.76, 7.24], [-0.21, 4.23, 7.24], [-3.01, 5.89, 8.47], [0.21, 8.1, 8.47], [-5.33, 6.01, 8.54], [4.32, 7.98, 8.54], [0.01, 4.48, 10.32], [3.22, 9.52, 10.32], [-2.47, 4.89, 10.34], [0.74, 9.1, 10.34], [0.72, 12.63, 12.51], [3.93, 8.35, 12.51], [-3.22, 5.96, 12.55], [-0.01, 1.04, 12.55], [3.4, 9.37, 14.35], [0.18, 11.61, 14.35], [1.06, 9.5, 14.35], [-2.15, 4.49, 14.35], [-0.01, 1.04, 16.15], [-3.22, 5.96, 16.15], [3.93, 8.35, 16.2], [0.72, 12.63, 16.2], [0.72, 9.13, 18.36], [-2.5, 4.86, 18.36], [3.21, 9.46, 18.41], [-0.01, 4.53, 18.41], [-3.03, 5.87, 20.21], [0.18, 8.12, 20.21], [-5.37, 6.01, 20.21], [4.28, 7.98, 20.21], [-0.01, 4.53, 22.01], [3.21, 9.46, 22.01], [-2.5, 4.86, 22.05], [0.72, 9.13, 22.05], [1.0, 12.4, 24.24], [4.04, 8.44, 24.16], [-2.95, 5.85, 24.46], [-0.02, 0.63, 24.01], [3.51, 9.23, 26.13], [0.3, 11.44, 26.08], [1.17, 9.33, 26.3], [-2.1, 4.38, 26.36], [0.23, 0.69, 27.04], [-3.48, 6.46, 27.44], [4.3, 8.06, 27.76], [0.72, 12.41, 27.97], [-1.49, 9.36, 49.4], [-0.26, 7.03, 48.51], [-1.68, 8.4, 48.02], [2.85, 5.55, 48.27], [1.07, 6.0, 47.69], [0.16, 4.51, 47.1], [-2.37, 9.78, 46.68], [1.32, 6.88, 46.17], [-1.3, 7.47, 45.73], [-2.41, 10.7, 45.1], [2.26, 4.42, 45.15], [0.44, 8.37, 45.05], [-0.58, 5.18, 44.4], [3.33, 6.9, 43.87], [0.47, 7.44, 43.52], [-2.07, 11.49, 43.01], [3.32, 5.96, 42.32], [1.54, 5.26, 42.33], [-0.23, 5.95, 42.36], [-1.31, 9.15, 41.68], [2.6, 7.45, 41.14], [-0.28, 6.87, 40.81], [3.63, 5.17, 40.26], [2.55, 3.71, 39.59], [0.77, 4.39, 39.62], [-1.01, 8.36, 39.62], [-2.04, 9.83, 38.94], [1.84, 6.88, 38.42], [-0.98, 7.44, 38.06], [2.91, 4.49, 37.55], [1.87, 5.96, 36.86], [0.09, 5.26, 36.87], [-1.68, 5.95, 36.9], [3.67, 6.82, 36.22], [1.11, 7.45, 35.71], [-1.72, 6.9, 35.36], [2.18, 5.18, 34.81], [1.15, 8.37, 34.17], [-0.65, 9.09, 34.1], [4.0, 6.03, 34.11], [2.91, 7.47, 33.51], [0.31, 6.89, 32.99], [3.99, 5.11, 32.54], [1.47, 4.52, 32.09], [0.55, 6.0, 31.46], [-1.27, 5.54, 30.99], [3.31, 3.73, 31.18], [1.9, 7.05, 30.69], [3.25, 4.75, 29.82], [4.94, 7.03, 49.4], [-0.26, 11.7, 48.51], [4.75, 6.07, 48.02], [2.85, 10.21, 48.27], [1.07, 10.67, 47.69], [0.16, 9.17, 47.1], [4.07, 7.45, 46.68], [1.32, 11.55, 46.17], [-1.3, 12.14, 45.73], [4.02, 8.37, 45.1], [2.26, 9.08, 45.15], [0.44, 13.04, 45.05], [-0.58, 9.84, 44.4], [-3.1, 4.57, 43.87], [0.47, 12.11, 43.52], [4.36, 9.15, 43.01], [-3.11, 3.63, 42.32], [1.54, 9.92, 42.33], [-0.23, 10.61, 42.36], [5.12, 6.82, 41.68], [-3.83, 5.12, 41.14], [-0.28, 11.54, 40.81], [3.63, 9.83, 40.26], [2.55, 8.37, 39.59], [0.77, 9.06, 39.62], [5.42, 6.03, 39.62], [4.39, 7.5, 38.94], [1.84, 11.54, 38.42], [-0.98, 12.11, 38.06], [2.91, 9.15, 37.55], [1.87, 10.63, 36.86], [0.09, 9.92, 36.87], [-1.68, 10.61, 36.9], [-2.76, 4.48, 36.22], [1.12, 12.13, 35.73], [-1.73, 11.56, 35.35], [2.18, 9.84, 34.82], [-5.31, 6.06, 34.19], [5.76, 6.78, 34.12], [-2.42, 3.71, 34.14], [-3.53, 5.15, 33.52], [0.27, 11.54, 33.08], [-2.46, 2.78, 32.58], [1.44, 9.15, 32.17], [0.53, 10.65, 31.57], [-1.25, 10.15, 31.01], [3.29, 8.42, 31.2], [1.89, 11.68, 30.83], [3.0, 9.52, 29.94], [-1.49, 4.7, 49.4], [-0.26, 2.37, 48.51], [-1.68, 3.74, 48.02], [-3.58, 7.88, 48.27], [1.07, 1.34, 47.69], [-6.27, 6.84, 47.1], [-2.37, 5.12, 46.68], [1.32, 2.22, 46.17], [-1.3, 2.81, 45.73], [-2.41, 6.04, 45.1], [-4.17, 6.75, 45.15], [0.44, 3.71, 45.05], [5.85, 7.51, 44.4], [-3.1, 9.23, 43.87], [0.47, 2.78, 43.52], [-2.07, 6.82, 43.01], [-3.11, 8.29, 42.32], [-4.89, 7.59, 42.33], [-0.23, 1.28, 42.36], [-1.31, 4.48, 41.68], [-3.83, 9.78, 41.14], [-0.28, 2.21, 40.81], [-2.8, 7.5, 40.26], [-3.88, 6.04, 39.59], [-5.66, 6.72, 39.62], [-1.01, 3.69, 39.62], [-2.04, 5.17, 38.94], [1.84, 2.22, 38.42], [-0.98, 2.78, 38.06], [-3.52, 6.82, 37.55], [-4.56, 8.29, 36.86], [0.09, 0.6, 36.87], [4.75, 8.28, 36.9], [-2.76, 9.15, 36.22], [1.11, 2.8, 35.7], [-1.72, 2.24, 35.36], [-4.25, 7.52, 34.83], [1.15, 3.72, 34.16], [-0.66, 4.44, 34.09], [-2.43, 8.39, 34.14], [-3.52, 9.81, 33.51], [0.29, 2.26, 32.99], [-2.46, 7.44, 32.58], [-5.02, 6.84, 32.18], [0.56, 1.35, 31.49], [5.2, 7.96, 30.93], [-3.14, 6.01, 31.31], [1.9, 2.4, 30.69], [-3.46, 7.0, 29.95]], "largest_force_eV_per_A": 0.075}, "run_times": ["structure search with the learned potential PET-MAD and D3 (243 atoms): 479 s on 16 vCPUs (Intel Xeon).", "r²SCAN+rVV10 potentials and edges of a bulk crystal in our DFT code, 2 runs (12 to 14 atoms): 7 to 8 s each on 16 vCPUs (AMD EPYC, Intel Xeon).", "HSE06 band edges of a bulk crystal in our DFT code, 2 runs (12 to 14 atoms): 14 to 19 s each on 16 vCPUs (AMD EPYC, Intel Xeon).", "r²SCAN+rVV10 relaxation of a slab in our DFT code, 3 runs (96 to 243 atoms): 87 to 684 s each on 16 vCPUs (AMD EPYC).", "r²SCAN+rVV10 single point of a slab in our DFT code, 3 runs (96 to 243 atoms): 35 to 160 s each on 16 vCPUs (AMD EPYC)."]}